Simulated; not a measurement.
{"formula": "Sc3Pt4In4", "space_group": "Immm", "property": "Bader charges", "method": {"name": "r²SCAN, with Bader's analysis of the density", "program": "our DFT code", "known_error": "In our tests on over 100 crystals, our DFT code's and VASP's mean charges of an element differed by 0.01 e in the median, and by about 0.3 e at most, in perchlorates, where our DFT code's match a calculation with all the electrons."}, "notes": ["Sites are numbered by element in the order of the structure's list, and are given only where an element's atoms differ by 0.05 e or more.", "A Bader charge is not an oxidation state: in a salt it's usually smaller, and in an alloy it also counts how the atoms share the space.", "Our own script averages the atoms' charges, and gives any maximum of the density on a bond between two like atoms of a non-metal or metalloid to those atoms.", "Electrons between the atoms, as in an electride, count as an atom's unless the density has a maximum there.", "The values leave out spin–orbit coupling."], "caution": "The crystal's structure or ground state is in some doubt; see the notes after the results.", "structure": {"cell": {"a": 3.418, "b": 7.863, "c": 16.162}, "sites": [["Sc", "2a", 0, 0, 0], ["Sc", "4j", 0.5, 0, 0.399], ["Pt", "4h", 0, 0.1979, 0.5], ["Pt", "4i", 0, 0, 0.2551], ["In", "8l", 0, 0.3071, 0.3385]], "relaxed_in": "r²SCAN", "starting_structure": "a guess, made by putting other elements into a known structure and scaling its cell"}, "values": {"mean_charges_e": {"Sc": 1.65, "Pt": -1.6, "In": 0.37}, "charges_of_unlike_sites_e": {"Pt1": -1.79, "Pt2": -1.42}, "mean_basin_volumes_Å3": {"Sc": 11.3, "Pt": 25.9, "In": 19.9}}, "ground_state": {"method": "r²SCAN", "program": "our DFT code", "energy_above_hull_meV_per_atom": 73, "magnetic_order": "none"}, "notes_on_the_results": {"notes": ["The remaining notes are on the crystal's structure and ground state.", "The crystal's relaxation moved far from the starting structure."]}, "run_times": {"this_property": ["Our DFT code, r²SCAN single point with Bader charges (11 atoms, 405 k-points): 37 s on 4 vCPUs (AMD EPYC)."]}}